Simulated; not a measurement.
{"formula": "KBeH3", "space_group": "P2_1/c", "property": "effective masses", "method": {"name": "r²SCAN without spin–orbit coupling or phonons, as the bare bands' conductivity masses, averaged over each edge's carriers at 300 K", "program": "The DFT code and BoltzTraP2 26.3.1", "known_error": "In our tests against HSE06 with spin–orbit coupling, r²SCAN's mean masses were 8% off for the electrons of 12 semiconductors and 13% off for the holes of nine, which were mostly too light."}, "notes": ["A carrier's mass is the harmonic mean over directions.", "The distance to the next band is the least at one k-point, among the states within 0.1 eV of the edge.", "Coordinates of k are in the reciprocal axes of the conventional cell.", "The remaining notes are on the crystal's structure and ground state.", "The gap in r²SCAN is typically 20 to 30% too narrow, by our tests."], "structure": {"cell": {"a": 5.908, "b": 4.803, "c": 10.596, "beta": 116.39}, "sites": [["K", "4e", 0.2252, 0.2418, 0.1805], ["Be", "4e", 0.3654, 0.6566, 0.9671], ["H", "4e", 0.2618, 0.7433, 0.3271], ["H", "4e", 0.2594, 0.7505, 0.5557], ["H", "4e", 0.3559, 0.1547, 0.4631]], "relaxed_in": "r²SCAN", "starting_structure": "a guess, made by putting other elements into another crystal's structure, and relaxing or resizing it with learned potentials"}, "values": {"electron_mass_mₑ": 1.0, "electron_masses_by_direction_mₑ": {"along b": 0.45, "at 21° from a": 2.5, "at 14° from [101]": 3.1}, "electron_density_of_states_mass_mₑ": 1.4, "effective_density_of_conduction_states_at_300_K_per_cm3": 4.1e+19, "conduction_bottom_at": "Γ", "distance_to_the_next_conduction_band_eV": 0.08, "hole_mass_mₑ": 1.2, "hole_masses_by_direction_mₑ": {"along c": 0.74, "along b": 1.6, "normal to the bc plane": 2.0}, "hole_density_of_states_mass_mₑ": 1.3, "effective_density_of_valence_states_at_300_K_per_cm3": 3.6e+19, "valence_top_at": "zone-boundary point k = (0.5, 0, 0)", "distance_to_the_next_valence_band_eV": 0.66}, "ground_state": {"method": "r²SCAN", "program": "dft", "energy_above_hull_meV_per_atom": 0, "magnetic_order": "none"}, "run_times": {"this_property": ["r²SCAN single point with band energies, 6 runs (20 atoms, 36 k-points): from 5 s (bands at 60 k-points) to 10 s (bands at 320 k-points) on 16 vCPUs (AMD EPYC), summing to 50 s.", "BoltzTraP2, band interpolation and Boltzmann transport (20 atoms, 5 bands, 673 irreducible k-points): 23 s on 4 vCPUs (Intel Xeon).", "Together these used 15 vCPU-minutes."]}}